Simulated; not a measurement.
{"formula": "Fr3Br2Cl", "space_group": "P-3m1", "property": "effective masses", "method": {"name": "r²SCAN+rVV10 without spin–orbit coupling or phonons, as the bare bands' conductivity masses, averaged over each edge's carriers at 300 K", "program": "The DFT code and BoltzTraP2 26.3.1"}, "notes": ["A carrier's mass is the harmonic mean over directions.", "The distance to the next band is the least at one k-point, among the states within 0.1 eV of the edge.", "Spin–orbit coupling on its heavy atoms can change the masses markedly.", "The remaining notes are on the crystal's structure and ground state.", "Nearly all the compounds of Fr from which the hull is built are copies of like elements' compounds, so a missing competing phase is likelier than usual.", "The gap of a halide in r²SCAN+rVV10 is typically 25 to 35% too narrow, by our tests.", "With spin–orbit coupling a gap in r²SCAN+rVV10 is usually too narrow, so it needn't be nearer the real one than the gap without."], "caution": "Some of these results are doubtful; see the notes after them.", "structure": {"cell": {"a": 5.136, "c": 12.593}, "sites": [["Fr", "1a", 0, 0, 0], ["Fr", "2d", "1/3", "2/3", 0.3449], ["Br", "2d", "1/3", "2/3", 0.8274], ["Cl", "1b", 0, 0, 0.5]], "relaxed_in": "r²SCAN+rVV10", "starting_structure": "a guess, made by putting other elements into another crystal's structure, with its cell estimated from like compounds, by learned potentials and a fit to DFT's volumes"}, "values": {"electron_mass_mₑ": 0.35, "electron_density_of_states_mass_mₑ": 0.34, "effective_density_of_conduction_states_at_300_K_per_cm3": 5e+18, "conduction_bottom_at": "Γ", "distance_to_the_next_conduction_band_eV": 1.4, "hole_mass_mₑ": 6.2, "hole_masses_by_direction_mₑ": {"in the ab plane": 5.9, "along c": 6.9}, "hole_density_of_states_mass_mₑ": 18, "effective_density_of_valence_states_at_300_K_per_cm3": 1.9e+21, "valence_top_at": "M", "distance_to_the_next_valence_band_eV": 0.0}, "ground_state": {"method": "r²SCAN+rVV10", "program": "dft", "energy_above_hull_meV_per_atom": 54, "magnetic_order": "none"}, "notes_on_the_results": {"notes": ["A check of the slopes at some points suggests that the interpolation makes the holes about 9% too heavy."], "on_the_method": {"known_error": "We have no test on bands as narrow as its holes', whose masses depend strongly on the functional, and whose real carriers often hop as small polarons, while in our tests the electrons' masses of 12 semiconductors were 8% off HSE06's."}}, "run_times": {"this_property": ["r²SCAN+rVV10 single point with band energies, 2 runs (6 atoms, 50 k-points): 18 s (bands at 22 k-points) and 21 s (bands at 31 k-points) on 4 vCPUs (Intel Xeon).", "r²SCAN+rVV10 single point with band energies, 4 runs (6 atoms, 50 k-points): from 16 s (bands at 259 k-points) to 21 s (bands at 320 k-points) on 16 vCPUs (Intel Xeon), summing to 75 s.", "BoltzTraP2, band interpolation and Boltzmann transport (6 atoms, 7 bands, 483 irreducible k-points): 11 s on 4 vCPUs (AMD EPYC).", "Together these used 23 vCPU-minutes."]}}